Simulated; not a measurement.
{"material": "P6₃/mmc InGaO₃(10-12) on Fm-3m Na₂S(110)", "family": "junctions of semiconductors and insulators", "design": {"substrate": "Na2S", "film": "InGaO3", "fit": 1}, "method": "One abrupt interface between two stoichiometric slabs in vacuum, at 0 K, with the film strained to the substrate. Indices are on the axes of each space group's standard setting. Each crystal was relaxed beforehand in r²SCAN+rVV10 in VASP. The learned potential PET-MAD ranked its faces and endings, and with D3 chose the arrangement, and but for magnetic metals and some other magnets set the film's thinning and inner displacements and each slab's far face, which DFT holds as they are. r²SCAN+rVV10 in our DFT code (PAW, 480 eV, dipole correction) relaxed up to 6 Å on each side of the interface, and the same atoms of each slab alone, for up to three pairs of endings. The values are those of the pair with the highest work of separation less the cost of its two cuts, which is the potential's less what the bare slabs gain in DFT. Band edges are those of the unstrained bulk crystals in HSE06, plus any spin–orbit shift from r²SCAN in VASP, lined up by the atoms' potentials in each slab's middle, and followed to the interface along any field there.", "check_against_measurements": {"summary": "The valence offsets were compared with published measurements on 103 pairs, whatever face was measured, and the conduction offsets on 40, many of them derived from measured gaps. They were 0.91 and 0.93 eV off (root mean square). Half of the valence offsets were within 0.38 eV, but 19 missed by over 1 eV, and the worst by 3.9 eV. Sorted afterwards, those with a face that is said to be made neutral by a partly filled plane, or with a warning of a field, did no better than predicting no change, and those with a gap of over 6 eV were about 1.2 eV off. The work and the dipole are unchecked. About a fifth of the library was added after this comparison: most of its magnets, ordered alloys and semimetals, every crystal of over 24 atoms, and those with Pr, Nd or a noble gas.", "properties": {"valence offset": {"bar": "missed, with a mean error in a change of 0.92 eV, against a bar of 0.35 and 1.76 for predicting no change", "least_change_taken_as_resolved": "0.95 eV"}, "conduction offset": {"bar": "missed, with a mean error in a change of 0.70 eV, against a bar of 0.35 and 1.42 for predicting no change", "least_change_taken_as_resolved": "0.95 eV"}}}, "known_limit": "Our DFT code often warns that a k-mesh, which is shifted off Γ, lacks the crystal's symmetry. For 107 bulk crystals with that warning, the HSE06 gaps were within 0.1 eV of VASP's. Its effect on the slabs is untested.", "warnings": ["Nothing tests how far the two crystals would react in time, or whether this interface could be grown. Other faces, endings or oxygen contents can give very different values."], "caution": "Some of these results are doubtful; see the notes after them.", "substrate": {"formula": "Na2S", "space_group": "Fm-3m", "lattice_lengths_A": [6.476, 6.476, 6.476], "face": "(110)", "cells_in_the_ending": 1, "outer_planes_before_relaxing": "Na₂S, Na₂S at 2.3 Å", "on_the_relaxed_bare_face": "each element's outermost atom lies at a depth of 0.0 Å for Na and 0.0 Å for S", "hse06_gap_eV": 3.59, "r2scan_rvv10_gap_without_spin_orbit_coupling_eV": 3.07, "spin_orbit_coupling_included": false, "bare_ionisation_energy_eV": 5.49, "bare_electron_affinity_eV": 1.91}, "film": {"formula": "InGaO3", "space_group": "P6_3/mmc", "lattice_lengths_A": [3.322, 3.322, 12.027], "face": "(10-12)", "cells_in_the_ending": 1, "outer_planes_before_relaxing": "O₂, GaO at 0.9 Å, In₂ at 1.3 Å, GaO at 1.7 Å (the cut goes through a plane of O₄, and leaves it partly filled, with O₂)", "on_the_relaxed_bare_face": "each element's outermost atom lies at a depth of 0.0 Å for O, 1.0 Å for Ga and 1.1 Å for In", "note": "The lattice lengths are the unstrained crystal's, and the bare levels the strained film's.", "hse06_gap_eV": 3.3, "r2scan_rvv10_gap_without_spin_orbit_coupling_eV": 2.19, "spin_orbit_coupling_included": true, "bare_ionisation_energy_eV": 9.34, "bare_electron_affinity_eV": 6.05}, "fit": "2 cells of InGaO₃(10-12) on 3 of Na₂S(110), with [1-210] along [001], in 89.0 Å² and 212 atoms; the film is strained by +3.0% and −2.5% in the plane and +0.1% along its normal", "values": {"valence_offset_eV": -1.51, "conduction_offset_eV": -1.8, "work_of_separation_J_per_m2": 0.95, "shortest_distance_across_A": 2.27, "interface_dipole_eV": 2.34, "alignment": "staggered (type II), with the lower conduction edge in InGaO₃ and the higher valence edge in Na₂S"}, "standard_errors": {}, "definitions": {"valence_offset_eV": "The film's valence edge less the substrate's.", "conduction_offset_eV": "The film's conduction edge less the substrate's.", "work_of_separation_J_per_m2": "The energy to part the interface into two relaxed slabs, with the film still strained.", "shortest_distance_across_A": "The shortest distance between an atom of the substrate and one of the film.", "interface_dipole_eV": "How far joining raises the film's levels against the substrate's, from where a common vacuum level puts them."}, "search": ["the learned potential PET-MAD, with D3's dispersion, relaxed 32 placings, and has a work of separation of 1.06 J/m² for this one", "Na₂S ends, before relaxing and in one cell of its face, in Na₂S, Na₂S at 2.3 Å", "InGaO₃ ends, before relaxing and in one cell of its face, in O₂, GaO at 0.9 Å, In₂ at 1.3 Å, GaO at 1.7 Å (the cut goes through a plane of O₄, and leaves it partly filled, with O₂)"], "other_endings": [], "bonding": "shortest distance across 2.27 Å (O–Na, the film's atom first); contacts within 1.17 times their covalent radii and 0.7 Å of both atoms' shortest: O–Na 10.1 per nm² at 2.27–2.68 Å, Ga–S 1.1 per nm² at 2.35 Å, In–S 1.1 per nm² at 2.60 Å, Ga–Na 2.2 per nm² at 2.84 Å, In–Na 2.2 per nm² at 2.91–2.94 Å", "structure": {"cell_A": [[0.0, 6.476, 0.0], [-13.737, 0.0, 0.0], [0.0, 0.0, 50.4]], "symbols": "Na Na S Na Na S Na Na S Na Na S Na Na S Na Na S Na Na S Na Na S Na Na S Na Na S Na Na S Na Na S Na Na S Na Na S Na Na S Na Na S Na Na S Na Na S Na Na S Na Na S Na Na S Na Na S Na Na S Na Na S O O Ga O In In O Ga O O O O Ga O In In O Ga O O O O Ga O In In O Ga O O O O Ga O In In O Ga O O O O Ga O In In O Ga O O O O Ga O In In O Ga O O O O Ga O In In O Ga O O O O Ga O In In O Ga O O O O Ga O In In O Ga O O O O Ga O In In O Ga O O O O Ga O In In O Ga O O O O Ga O In In O Ga O O O O Ga O In In O Ga O O O O Ga O In In O Ga O O", "substrate_atoms": 72, "positions_from_the_learned_potential_A": [[-9.15, 4.72, 7.41], [-9.16, 1.75, 7.4], [-6.86, 3.24, 7.43], [-6.87, 1.63, 9.66], [-6.87, 4.85, 9.66], [-9.16, 0.0, 9.58], [-9.16, 4.86, 11.93], [-9.16, 1.62, 11.93], [-6.87, 3.24, 11.93], [-6.87, 1.62, 14.22], [-6.87, 4.86, 14.22], [-9.16, 0.0, 14.22], [-9.16, 4.86, 16.51], [-9.16, 1.62, 16.51], [-6.87, 3.24, 16.51], [-6.87, 1.62, 18.8], [-6.87, 4.86, 18.8], [-9.16, 0.0, 18.8], [-9.1, 4.86, 21.1], [-9.1, 1.66, 21.09], [-6.79, 3.24, 21.16], [-6.61, 1.52, 23.39], [-6.71, 4.89, 23.4], [-8.93, 0.05, 23.33], [-4.58, 4.72, 7.41], [-4.58, 1.75, 7.4], [-2.28, 3.24, 7.43], [-2.29, 1.63, 9.66], [-2.29, 4.85, 9.66], [-4.58, 0.0, 9.58], [-4.58, 4.86, 11.93], [-4.58, 1.62, 11.93], [-2.29, 3.24, 11.93], [-2.29, 1.62, 14.22], [-2.29, 4.86, 14.22], [-4.58, 0.0, 14.22], [-4.58, 4.86, 16.51], [-4.58, 1.62, 16.51], [-2.29, 3.24, 16.51], [-2.29, 1.62, 18.8], [-2.29, 4.86, 18.8], [-4.58, 0.0, 18.8], [-4.57, 4.84, 20.99], [-4.57, 1.71, 20.88], [-2.39, 3.24, 21.04], [-2.4, 1.7, 23.42], [-2.35, 4.78, 23.32], [-4.42, 6.35, 24.32], [-13.73, 4.72, 7.41], [-13.73, 1.75, 7.4], [-11.44, 3.24, 7.43], [-11.45, 1.63, 9.66], [-11.45, 4.85, 9.66], [-0.0, 0.0, 9.58], [-13.74, 4.86, 11.93], [0.0, 1.62, 11.93], [-11.45, 3.24, 11.93], [-11.45, 1.62, 14.22], [-11.45, 4.86, 14.22], [0.0, 0.0, 14.22], [0.0, 4.86, 16.51], [-13.74, 1.62, 16.51], [-11.45, 3.24, 16.51], [-11.45, 1.62, 18.8], [-11.45, 4.86, 18.8], [0.0, 0.0, 18.8], [-0.08, 4.78, 20.98], [-0.08, 1.73, 20.98], [-11.46, 3.26, 21.05], [-11.51, 1.6, 23.24], [-11.5, 4.95, 23.23], [-0.25, 0.03, 23.11], [-8.75, 0.13, 43.0], [-12.87, 0.12, 42.74], [-13.09, 4.97, 42.03], [-3.94, 4.98, 42.16], [-9.14, 4.99, 41.9], [-2.68, 0.12, 41.51], [-1.21, 4.98, 41.35], [-5.45, 4.98, 41.05], [-7.21, 4.98, 40.53], [-11.99, 4.98, 40.44], [-4.9, 0.12, 40.27], [-9.68, 0.12, 40.37], [-11.49, 0.12, 39.6], [-2.43, 0.12, 39.37], [-7.95, 0.12, 39.13], [-1.0, 4.97, 39.08], [-13.35, 0.12, 38.7], [-4.24, 0.12, 38.51], [-6.08, 0.12, 37.85], [-10.69, 0.12, 37.83], [-3.83, 4.98, 37.7], [-8.42, 1.74, 37.79], [-10.26, 1.74, 36.93], [-1.15, 4.97, 36.9], [-6.61, 4.98, 36.49], [-13.48, 0.12, 36.49], [-12.07, 1.75, 36.08], [-2.96, 4.98, 36.05], [-4.78, 4.99, 35.24], [-9.42, 4.98, 35.22], [-2.52, 0.12, 35.16], [-7.16, 0.11, 35.15], [-8.99, 0.12, 34.33], [-13.61, 0.11, 34.3], [-5.33, 0.12, 33.89], [-12.2, 4.98, 33.89], [-10.79, 0.13, 33.49], [-1.68, 0.12, 33.45], [-3.5, 0.13, 32.64], [-8.14, 0.12, 32.62], [-1.24, 4.97, 32.56], [-5.88, 1.73, 32.55], [-7.71, 1.74, 31.74], [-12.33, 4.97, 31.7], [-4.05, 4.98, 31.29], [-10.92, 0.12, 31.3], [-9.51, 1.75, 30.89], [-0.4, 4.98, 30.85], [-2.23, 4.98, 29.97], [-6.87, 4.99, 30.03], [-13.69, 0.12, 29.95], [-4.59, 0.12, 29.94], [-6.42, 0.12, 29.16], [-11.02, 0.13, 29.0], [-2.84, 0.12, 28.65], [-9.53, 5.0, 28.75], [-8.17, 0.12, 28.21], [-12.85, 0.12, 28.28], [-0.99, 0.11, 27.44], [-5.56, 0.12, 27.48], [-12.58, 4.96, 27.32], [-3.32, 1.76, 27.14], [-5.14, 1.7, 26.57], [-9.56, 4.91, 26.52], [-1.34, 4.92, 26.15], [-8.24, 0.11, 25.91], [-6.8, 1.76, 25.59], [-11.31, 4.96, 25.94], [-11.58, 0.13, 25.15], [-0.97, 0.09, 24.7], [-8.75, 3.37, 43.0], [-12.87, 3.36, 42.74], [-13.09, 1.74, 42.03], [-3.94, 1.74, 42.16], [-9.14, 1.75, 41.9], [-2.68, 3.36, 41.51], [-1.21, 1.74, 41.35], [-5.45, 1.74, 41.05], [-7.21, 1.74, 40.53], [-11.99, 1.74, 40.44], [-4.9, 3.36, 40.27], [-9.68, 3.36, 40.37], [-11.49, 3.36, 39.6], [-2.43, 3.36, 39.37], [-7.95, 3.36, 39.13], [-1.0, 1.74, 39.08], [-13.35, 3.35, 38.7], [-4.24, 3.36, 38.51], [-6.08, 3.36, 37.85], [-10.69, 3.36, 37.83], [-3.83, 1.74, 37.7], [-8.42, 4.98, 37.79], [-10.26, 4.98, 36.93], [-1.15, 1.73, 36.9], [-6.61, 1.74, 36.49], [-13.48, 3.36, 36.49], [-12.07, 4.99, 36.08], [-2.96, 1.74, 36.05], [-4.78, 1.75, 35.24], [-9.42, 1.74, 35.22], [-2.52, 3.36, 35.16], [-7.16, 3.35, 35.15], [-8.99, 3.36, 34.33], [-13.61, 3.35, 34.3], [-5.33, 3.36, 33.89], [-12.2, 1.74, 33.89], [-10.79, 3.37, 33.49], [-1.68, 3.36, 33.45], [-3.5, 3.37, 32.64], [-8.14, 3.36, 32.62], [-1.24, 1.74, 32.56], [-5.88, 4.97, 32.55], [-7.71, 4.98, 31.74], [-12.33, 1.73, 31.7], [-4.05, 1.74, 31.29], [-10.92, 3.36, 31.3], [-9.51, 4.99, 30.89], [-0.4, 1.74, 30.85], [-2.23, 1.73, 29.96], [-6.86, 1.74, 30.02], [-13.67, 3.36, 30.01], [-4.59, 3.36, 29.92], [-6.36, 3.37, 29.19], [-11.01, 3.35, 29.01], [-2.81, 3.36, 28.66], [-9.52, 1.72, 28.76], [-8.17, 3.36, 28.41], [-12.84, 3.36, 28.34], [-0.94, 3.37, 27.58], [-5.63, 3.39, 27.38], [-12.6, 1.76, 27.31], [-3.32, 4.96, 27.17], [-5.11, 5.09, 26.43], [-9.54, 1.81, 26.5], [-1.24, 1.78, 26.19], [-7.96, 3.35, 26.34], [-6.87, 4.95, 25.6], [-11.3, 1.77, 25.95], [-11.58, 3.36, 25.01], [-1.58, 3.31, 24.83]], "relaxed_positions_A": [[-9.15, 4.72, 7.41], [-9.16, 1.75, 7.4], [-6.86, 3.24, 7.43], [-6.87, 1.63, 9.66], [-6.87, 4.85, 9.66], [-9.16, 0.0, 9.58], [-9.16, 4.86, 11.93], [-9.16, 1.62, 11.93], [-6.87, 3.24, 11.93], [-6.87, 1.62, 14.22], [-6.87, 4.86, 14.22], [-9.16, 0.0, 14.22], [-9.16, 4.86, 16.51], [-9.16, 1.62, 16.51], [-6.87, 3.24, 16.51], [-6.87, 1.62, 18.8], [-6.87, 4.86, 18.8], [-9.16, 0.0, 18.8], [-9.09, 4.86, 21.13], [-9.07, 1.62, 21.16], [-6.76, 3.19, 21.24], [-6.5, 1.36, 23.58], [-6.9, 4.66, 23.61], [-8.94, 0.05, 23.5], [-4.58, 4.72, 7.41], [-4.58, 1.75, 7.4], [-2.28, 3.24, 7.43], [-2.29, 1.63, 9.66], [-2.29, 4.85, 9.66], [-4.58, 0.0, 9.58], [-4.58, 4.86, 11.93], [-4.58, 1.62, 11.93], [-2.29, 3.24, 11.93], [-2.29, 1.62, 14.22], [-2.29, 4.86, 14.22], [-4.58, 0.0, 14.22], [-4.58, 4.86, 16.51], [-4.58, 1.62, 16.51], [-2.29, 3.24, 16.51], [-2.29, 1.62, 18.8], [-2.29, 4.86, 18.8], [-4.58, 0.0, 18.8], [-4.52, 4.84, 21.3], [-4.48, 1.74, 20.91], [-2.3, 3.25, 21.06], [-1.7, 1.75, 23.43], [-1.93, 5.01, 23.44], [-4.58, 5.87, 24.39], [-13.73, 4.72, 7.41], [-13.73, 1.75, 7.4], [-11.44, 3.24, 7.43], [-11.45, 1.63, 9.66], [-11.45, 4.85, 9.66], [-0.0, 0.0, 9.58], [-13.74, 4.86, 11.93], [0.0, 1.62, 11.93], [-11.45, 3.24, 11.93], [-11.45, 1.62, 14.22], [-11.45, 4.86, 14.22], [0.0, 0.0, 14.22], [0.0, 4.86, 16.51], [-13.74, 1.62, 16.51], [-11.45, 3.24, 16.51], [-11.45, 1.62, 18.8], [-11.45, 4.86, 18.8], [0.0, 0.0, 18.8], [0.05, 4.73, 20.86], [0.07, 1.73, 20.85], [-11.29, 3.23, 21.02], [-11.5, 1.52, 23.28], [-11.56, 4.84, 23.26], [0.2, -0.01, 22.69], [-8.85, 0.18, 43.21], [-12.97, 0.17, 42.95], [-13.19, 5.02, 42.24], [-4.04, 5.03, 42.37], [-9.24, 5.03, 42.11], [-2.77, 0.17, 41.72], [-1.3, 5.02, 41.56], [-5.55, 5.02, 41.26], [-7.31, 5.03, 40.74], [-12.09, 5.02, 40.65], [-4.99, 0.17, 40.48], [-9.78, 0.17, 40.58], [-11.59, 0.17, 39.81], [-2.53, 0.17, 39.58], [-8.05, 0.17, 39.34], [-1.09, 5.02, 39.29], [-13.45, 0.17, 38.91], [-4.34, 0.17, 38.72], [-6.18, 0.17, 38.06], [-10.79, 0.17, 38.04], [-3.92, 5.02, 37.91], [-8.52, 1.79, 38.0], [-10.36, 1.79, 37.14], [-1.25, 5.01, 37.11], [-6.71, 5.03, 36.7], [-13.58, 0.17, 36.7], [-12.17, 1.8, 36.29], [-3.06, 5.02, 36.26], [-4.88, 5.04, 35.45], [-9.52, 5.03, 35.43], [-2.62, 0.17, 35.37], [-7.26, 0.16, 35.36], [-9.08, 0.17, 34.54], [-13.71, 0.16, 34.51], [-5.43, 0.17, 34.1], [-12.3, 5.03, 34.1], [-10.89, 0.18, 33.7], [-1.78, 0.17, 33.66], [-3.6, 0.18, 32.85], [-8.24, 0.17, 32.83], [-1.34, 5.02, 32.77], [-5.98, 1.78, 32.76], [-7.8, 1.79, 31.94], [-12.43, 5.01, 31.91], [-4.15, 5.03, 31.5], [-11.02, 0.17, 31.51], [-9.61, 1.8, 31.1], [-0.5, 5.02, 31.06], [-2.34, 5.03, 30.23], [-6.96, 5.04, 30.26], [-13.76, 0.17, 30.23], [-4.71, 0.17, 30.16], [-6.55, 0.16, 29.35], [-11.15, 0.18, 29.26], [-2.94, 0.16, 28.87], [-9.69, 5.05, 28.93], [-8.3, 0.17, 28.45], [-13.0, 0.17, 28.48], [-1.08, 0.18, 27.81], [-5.71, 0.15, 27.68], [-12.64, 5.02, 27.56], [-3.51, 1.82, 27.42], [-5.32, 1.79, 26.89], [-9.71, 4.95, 26.74], [-1.56, 5.04, 26.33], [-8.4, 0.15, 26.04], [-6.87, 1.81, 25.78], [-11.46, 5.02, 26.1], [-11.64, 0.2, 25.35], [-1.62, 0.21, 25.13], [-8.85, 3.42, 43.21], [-12.97, 3.4, 42.95], [-13.19, 1.78, 42.24], [-4.04, 1.79, 42.37], [-9.24, 1.8, 42.11], [-2.77, 3.41, 41.72], [-1.3, 1.79, 41.56], [-5.55, 1.79, 41.26], [-7.31, 1.79, 40.74], [-12.09, 1.79, 40.65], [-4.99, 3.41, 40.48], [-9.78, 3.4, 40.58], [-11.59, 3.4, 39.81], [-2.53, 3.4, 39.58], [-8.05, 3.41, 39.34], [-1.09, 1.78, 39.29], [-13.45, 3.4, 38.91], [-4.34, 3.41, 38.72], [-6.18, 3.41, 38.06], [-10.79, 3.41, 38.04], [-3.92, 1.79, 37.91], [-8.52, 5.03, 38.0], [-10.36, 5.03, 37.14], [-1.25, 1.78, 37.11], [-6.71, 1.79, 36.7], [-13.58, 3.41, 36.7], [-12.17, 5.04, 36.29], [-3.06, 1.79, 36.26], [-4.88, 1.8, 35.45], [-9.52, 1.79, 35.43], [-2.62, 3.4, 35.37], [-7.26, 3.4, 35.36], [-9.08, 3.41, 34.54], [-13.71, 3.39, 34.51], [-5.43, 3.41, 34.1], [-12.3, 1.79, 34.1], [-10.89, 3.42, 33.7], [-1.78, 3.4, 33.66], [-3.6, 3.42, 32.85], [-8.24, 3.41, 32.83], [-1.34, 1.78, 32.77], [-5.98, 5.02, 32.76], [-7.8, 5.03, 31.94], [-12.43, 1.78, 31.91], [-4.15, 1.79, 31.5], [-11.02, 3.41, 31.51], [-9.61, 5.04, 31.1], [-0.5, 1.79, 31.06], [-2.34, 1.79, 30.21], [-6.95, 1.78, 30.26], [-13.77, 3.4, 30.22], [-4.7, 3.4, 30.15], [-6.49, 3.42, 29.41], [-11.14, 3.4, 29.27], [-2.91, 3.42, 28.88], [-9.68, 1.76, 28.94], [-8.31, 3.4, 28.66], [-12.99, 3.42, 28.5], [-1.08, 3.42, 27.77], [-5.8, 3.46, 27.63], [-12.63, 1.81, 27.56], [-3.48, 5.01, 27.47], [-5.22, 5.16, 26.54], [-9.65, 1.85, 26.7], [-1.49, 1.81, 26.36], [-8.1, 3.38, 26.57], [-7.06, 4.99, 25.86], [-11.44, 1.84, 26.1], [-11.65, 3.42, 25.18], [-1.63, 3.41, 25.04]], "largest_force_eV_per_A": 0.026}, "notes_on_the_results": {"warnings": ["Alone, the slab of InGaO₃ has states deep in its gap, as a face that isn't fully reconstructed does. Its bare levels, the dipole and the work may therefore be far from a real surface's, and so may the line-up where the crystals hardly bond."]}, "run_times": ["structure search with the learned potential PET-MAD and D3 (212 atoms): 615 s on 16 vCPUs (AMD EPYC).", "r²SCAN+rVV10 potentials and edges of a bulk crystal in our DFT code, 2 runs (3 to 10 atoms): 4 to 6 s each on 16 vCPUs (AMD EPYC).", "HSE06 band edges of a bulk crystal in our DFT code, 2 runs (3 to 10 atoms): 6 to 8 s each on 16 vCPUs (AMD EPYC).", "r²SCAN+rVV10 relaxation of a slab in our DFT code, 3 runs (72 to 212 atoms): 85 to 1,635 s each on 16 vCPUs (AMD EPYC).", "r²SCAN+rVV10 single point of a slab in our DFT code, 3 runs (72 to 212 atoms): 18 to 360 s each on 16 vCPUs (AMD EPYC)."]}